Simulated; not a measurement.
{"formula": "Ac2SnAt2", "space_group": "R-3m", "property": "Bader charges", "method": {"name": "r²SCAN+rVV10, with Bader's analysis of the density", "program": "our DFT code", "known_error": "In our tests on over 100 crystals, our DFT code's and VASP's mean charges of an element differed by 0.01 e in the median, and by about 0.3 e at most, in perchlorates, where our DFT code's match a calculation with all the electrons."}, "notes": ["A Bader charge is not an oxidation state: in a salt it's usually smaller, and in an alloy it also counts how the atoms share the space.", "Our own script averages the atoms' charges, and gives any maximum of the density on a bond between two like atoms of a non-metal or metalloid to those atoms.", "The values leave out spin–orbit coupling.", "The remaining notes are on the crystal's structure and ground state.", "Nearly all the compounds of At from which the hull is built are copies of like elements' compounds, so a missing competing phase is likelier than usual.", "Spin–orbit coupling, left out unless a result names it, is strong in At. In our r²SCAN tests it raised four astatides' formation energies by 0.2 eV per At atom, lowered KAtF₄'s by as much, and narrowed the astatides' gaps by up to 0.9 eV.", "The ground state's two gaps alone don't show whether spin–orbit coupling has inverted the bands.", "With spin–orbit coupling a gap in r²SCAN+rVV10 is usually too narrow, unless the bands are inverted, so it needn't be nearer the real one than the gap without."], "caution": "The crystal's structure or ground state is in some doubt; see the notes after the results.", "structure": {"cell": {"a": 4.829, "c": 33.843}, "sites": [["Ac", "6c", 0, 0, 0.3874], ["Sn", "3a", 0, 0, 0], ["At", "6c", 0, 0, 0.2156]], "relaxed_in": "r²SCAN+rVV10", "starting_structure": "a guess, made by putting other elements into another crystal's structure, with its cell estimated from like compounds, by learned potentials and a fit to DFT's volumes"}, "values": {"mean_charges_e": {"Ac": 1.75, "Sn": -2.07, "At": -0.71}, "mean_basin_volumes_Å3": {"Ac": 29.7, "Sn": 50.4, "At": 58.5}}, "ground_state": {"method": "r²SCAN+rVV10", "program": "our DFT code", "energy_above_hull_meV_per_atom": 0, "magnetic_order": "none"}, "notes_on_the_results": {"notes": ["The remaining notes are on the crystal's structure and ground state.", "At its size, the gap in r²SCAN+rVV10 is typically 20 to 40% too narrow, by our tests, and can be under half the real one."]}, "run_times": {"this_property": ["Our DFT code, r²SCAN+rVV10 single point with Bader charges (5 atoms, 242 k-points): 35 s on 4 vCPUs (Intel Xeon)."]}}